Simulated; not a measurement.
{"material": "Pm-3m HoHg(110) on F-43m ErNiSb(110)", "family": "metals on semiconductors and insulators", "design": {"substrate": "ErNiSb", "film": "HoHg", "fit": 1}, "method": "One abrupt interface between two stoichiometric slabs in vacuum, at 0 K, with the film strained to the substrate. Indices are on the axes of each space group's standard setting. Each crystal was relaxed beforehand in r²SCAN+rVV10 in VASP. The learned potential PET-MAD ranked its faces and endings, and with D3 chose the arrangement, and but for magnetic metals and some other magnets set the film's thinning and inner displacements and each slab's far face, which DFT holds as they are. r²SCAN+rVV10 in our DFT code (PAW, 480 eV, dipole correction) relaxed up to 6 Å on each side of the interface, and the same atoms of each slab alone, for up to three pairs of endings. The values are those of the pair with the highest work of separation less the cost of its two cuts, which is the potential's less what the bare slabs gain in DFT. Band edges are those of the unstrained bulk crystals in HSE06, plus any spin–orbit shift from r²SCAN in VASP, lined up by the atoms' potentials in each slab's middle, and followed to the interface along any field there.", "check_against_measurements": {"summary": "The barriers were compared with published measurements on 249 pairs, whatever face was measured and with a pair's two barriers related by its measured gap, and were 0.45 eV off for electrons and 0.53 for holes (root mean square), with the largest misses on wide gaps. Their differences between two substrates under one metal beat predicting none, though for electrons only narrowly without the gaps of over 5 eV, but those between two metals on one substrate didn't: they were 0.44 eV off against 0.38, though 70% of those measured at 0.2 eV or more had the right sign. The works were compared with those of 62 pairs, mostly from liquid drops on ceramics or glass and then raised by 28% (the median by which the solid metals' calculated surface energies exceed their liquids' measured surface tensions), and were 0.76 J/m² too high on average, most of all on nitrides, SiC and diamond, and their differences were worse than predicting none (1.04 against 0.54 J/m²). The dipole is unchecked. Where two metals' barriers were calculated to differ by 0.65 eV or more, the measured difference was typically a third of that, so a ranking of metals is the calculation's, and may not hold in real contacts. The 25 electron barriers that were calculated at 0.6 eV or less, with 1.5 eV or more for holes, were 0.5 eV too low on average. About a fifth of the library was added after this comparison: most of its magnets, ordered alloys and semimetals, every crystal of over 24 atoms, and those with Pr, Nd or a noble gas. Eleven electron barriers with those metals, seven of them Cr's, were then 0.77 eV off, or 0.43 without Cr on BN, which was 2.2 eV too low. Three more were stopped unfinished.", "properties": {"electron barrier": {"bar": "missed, with an error in a change of substrate of 0.63 eV, against a bar of 0.40 and 1.31 for predicting no change", "least_change_taken_as_resolved": "0.65 eV"}, "hole barrier": {"bar": "missed, with an error in a change of substrate of 0.80 eV, against a bar of 0.40 and 1.71 for predicting no change", "least_change_taken_as_resolved": "0.8 eV"}}, "failed": {"a barrier's change between two metals on one substrate": "an error of 0.44 eV, against a bar of 0.40 and 0.38 for predicting no change", "work of separation": "an error in a change of 1.04 J/m², against a bar of 0.45 and 0.54 for predicting no change"}}, "known_limit": "Against measurements of liquid metals on crystals with a gap, this method's works of separation did worse than predicting no change. They are those of ideal, clean faces, and can be many times the measured ones, above all on diamond, SiC and nitrides. Where our DFT code holds a lanthanide's 4f shell in the core, it uses pslibrary's PAW files with an added f projector. That projector was set by agreement with VASP, so a repeat in VASP isn't wholly independent.", "warnings": ["The 4f electrons of Ho and Er are held in the core, as for a trivalent atom, by pslibrary's PAW files with an added f projector that was set by agreement with VASP.", "Nothing tests how far the two crystals would react in time, or whether this interface could be grown. Other faces, endings or oxygen contents can give very different values."], "substrate": {"formula": "ErNiSb", "space_group": "F-43m", "lattice_lengths_A": [6.252, 6.252, 6.252], "face": "(110)", "cells_in_the_ending": 1, "outer_planes_before_relaxing": "ErNiSb, ErNiSb at 2.2 Å", "on_the_relaxed_bare_face": "each element's outermost atom lies at a depth of 0.0 Å for Sb, 0.1 Å for Er and 0.3 Å for Ni", "hse06_gap_eV": 0.4, "r2scan_rvv10_gap_without_spin_orbit_coupling_eV": 0.38, "spin_orbit_coupling_included": true, "bare_ionisation_energy_eV": 3.89, "bare_electron_affinity_eV": 3.5}, "film": {"formula": "HoHg", "space_group": "Pm-3m", "lattice_lengths_A": [3.66, 3.66, 3.66], "face": "(110)", "cells_in_the_ending": 1, "outer_planes_before_relaxing": "HoHg, HoHg at 2.6 Å", "on_the_relaxed_bare_face": "each element's outermost atom lies at a depth of 0.0 Å for Ho and 0.1 Å for Hg", "note": "The lattice lengths are the unstrained crystal's, and the bare levels the strained film's.", "bare_work_function_eV": 3.79}, "fit": "3 cells of HoHg(110) on 2 of ErNiSb(110), with [1-11] along [001], in 55.3 Å² and 90 atoms; the film is strained by −1.4% and −1.4% in the plane and +1.3% along its normal", "values": {"electron_barrier_eV": 0.13, "hole_barrier_eV": 0.27, "work_of_separation_J_per_m2": 2.13, "shortest_distance_across_A": 2.74, "interface_dipole_eV": 0.16}, "standard_errors": {}, "definitions": {"electron_barrier_eV": "The substrate's conduction edge less the Fermi level.", "hole_barrier_eV": "The Fermi level less the substrate's valence edge.", "work_of_separation_J_per_m2": "The energy to part the interface into two relaxed slabs, with the film still strained.", "shortest_distance_across_A": "The shortest distance between an atom of the substrate and one of the film.", "interface_dipole_eV": "How far joining raises the film's levels against the substrate's, from where a common vacuum level puts them."}, "search": ["the learned potential PET-MAD, with D3's dispersion, relaxed 32 placings, and has a work of separation of 2.13 J/m² for this one", "ErNiSb ends, before relaxing and in one cell of its face, in ErNiSb, ErNiSb at 2.2 Å", "HoHg ends, before relaxing and in one cell of its face, in HoHg, HoHg at 2.6 Å", "the potential has no spin, and was given Y in place of Er and Y in place of Ho"], "other_endings": [], "bonding": "shortest distance across 2.74 Å (Hg–Ni, the film's atom first); contacts within 1.17 times their covalent radii and 0.7 Å of both atoms' shortest: Hg–Ni 3.6 per nm² at 2.74–2.84 Å, Ho–Ni 3.6 per nm² at 2.82–3.12 Å, Ho–Sb 5.4 per nm² at 3.04–3.29 Å, Hg–Sb 1.8 per nm² at 3.06 Å, Hg–Er 7.2 per nm² at 3.07–3.45 Å, Ho–Er 3.6 per nm² at 3.15–3.33 Å", "structure": {"cell_A": [[0.0, 6.252, 0.0], [-8.841, 0.0, 0.0], [0.0, 0.0, 48.0]], "symbols": "Er Ni Sb Er Ni Sb Er Ni Sb Er Ni Sb Er Ni Sb Er Ni Sb Er Ni Sb Er Ni Sb Er Ni Sb Er Ni Sb Er Ni Sb Er Ni Sb Er Ni Sb Er Ni Sb Er Ni Sb Er Ni Sb Er Ni Sb Er Ni Sb Er Ni Sb Er Ni Sb Ho Hg Ho Hg Ho Hg Ho Hg Ho Hg Ho Hg Ho Hg Ho Hg Ho Hg Ho Hg Ho Hg Ho Hg Ho Hg Ho Hg Ho Hg", "substrate_atoms": 60, "positions_from_the_learned_potential_A": [[-2.21, 3.18, 7.35], [-4.42, 1.49, 7.54], [-2.21, 0.06, 7.29], [-4.42, 0.0, 9.62], [-2.21, 4.66, 9.61], [-4.42, 3.14, 9.59], [-2.21, 3.13, 11.86], [-4.42, 1.56, 11.86], [-2.21, 0.0, 11.86], [-4.42, 6.25, 14.07], [-2.21, 4.69, 14.07], [-4.42, 3.13, 14.07], [-2.21, 3.13, 16.28], [-4.42, 1.56, 16.28], [-2.21, 0.0, 16.28], [-4.42, 0.0, 18.49], [-2.21, 4.69, 18.49], [-4.42, 3.13, 18.49], [-2.21, 3.13, 20.7], [-4.42, 1.56, 20.7], [-2.21, 0.0, 20.7], [-4.43, 0.01, 22.93], [-2.22, 4.68, 22.93], [-4.42, 3.14, 22.93], [-2.22, 3.14, 25.18], [-4.42, 1.56, 25.15], [-2.2, 6.25, 25.15], [-4.35, 0.12, 27.39], [-2.24, 4.61, 27.53], [-4.43, 3.21, 27.46], [-6.63, 3.18, 7.35], [-0.0, 1.49, 7.54], [-6.63, 0.06, 7.29], [-8.84, 0.0, 9.62], [-6.63, 4.66, 9.61], [-0.0, 3.14, 9.59], [-6.63, 3.13, 11.86], [0.0, 1.56, 11.86], [-6.63, 0.0, 11.86], [-8.84, 6.25, 14.07], [-6.63, 4.69, 14.07], [0.0, 3.13, 14.07], [-6.63, 3.13, 16.28], [0.0, 1.56, 16.28], [-6.63, 0.0, 16.28], [0.0, 0.0, 18.49], [-6.63, 4.69, 18.49], [-8.84, 3.13, 18.49], [-6.63, 3.13, 20.7], [-8.84, 1.56, 20.7], [-6.63, 0.0, 20.7], [-8.83, 6.24, 22.92], [-6.63, 4.68, 22.94], [-8.84, 3.12, 22.94], [-6.61, 3.16, 25.19], [-0.0, 1.54, 25.13], [-6.64, 0.0, 25.21], [-0.08, 6.22, 27.39], [-6.56, 4.77, 27.58], [-8.79, 3.08, 27.34], [-1.73, 3.08, 40.71], [-1.73, 6.21, 40.7], [-0.24, 5.16, 38.0], [-3.2, 4.12, 38.07], [-1.71, 3.08, 35.36], [-1.71, 6.2, 35.36], [-0.24, 5.23, 32.61], [-3.1, 4.08, 32.64], [-1.78, 3.02, 29.77], [-1.94, 6.11, 29.91], [-4.68, 5.16, 40.71], [-4.67, 2.04, 40.7], [-3.19, 0.99, 38.0], [-6.14, 6.21, 38.07], [-4.66, 5.16, 35.36], [-4.66, 2.04, 35.36], [-3.15, 0.95, 32.74], [-6.14, 6.21, 32.73], [-4.86, 4.81, 30.15], [-4.46, 1.68, 30.23], [-7.62, 1.0, 40.71], [-7.62, 4.12, 40.7], [-6.14, 3.07, 38.0], [-0.25, 2.04, 38.07], [-7.61, 1.0, 35.36], [-7.61, 4.12, 35.36], [-6.15, 3.07, 32.8], [-0.25, 2.1, 32.59], [-7.35, 1.65, 29.86], [-7.81, 4.78, 29.99]], "relaxed_positions_A": [[-2.21, 3.18, 7.35], [-4.42, 1.49, 7.54], [-2.21, 0.06, 7.29], [-4.42, 0.0, 9.62], [-2.21, 4.66, 9.61], [-4.42, 3.14, 9.59], [-2.21, 3.13, 11.86], [-4.42, 1.56, 11.86], [-2.21, 0.0, 11.86], [-4.42, 6.25, 14.07], [-2.21, 4.69, 14.07], [-4.42, 3.13, 14.07], [-2.21, 3.13, 16.28], [-4.42, 1.56, 16.28], [-2.21, 0.0, 16.28], [-4.42, 0.0, 18.49], [-2.21, 4.69, 18.49], [-4.42, 3.13, 18.49], [-2.21, 3.13, 20.7], [-4.42, 1.56, 20.7], [-2.21, 0.0, 20.7], [-4.43, 0.0, 22.92], [-2.21, 4.68, 22.92], [-4.42, 3.13, 22.91], [-2.2, 3.11, 25.14], [-4.42, 1.56, 25.11], [-2.21, 6.23, 25.11], [-4.34, 0.13, 27.33], [-2.24, 4.62, 27.4], [-4.43, 3.23, 27.35], [-6.63, 3.18, 7.35], [-0.0, 1.49, 7.54], [-6.63, 0.06, 7.29], [-8.84, 0.0, 9.62], [-6.63, 4.66, 9.61], [-0.0, 3.14, 9.59], [-6.63, 3.13, 11.86], [0.0, 1.56, 11.86], [-6.63, 0.0, 11.86], [-8.84, 6.25, 14.07], [-6.63, 4.69, 14.07], [0.0, 3.13, 14.07], [-6.63, 3.13, 16.28], [0.0, 1.56, 16.28], [-6.63, 0.0, 16.28], [0.0, 0.0, 18.49], [-6.63, 4.69, 18.49], [-8.84, 3.13, 18.49], [-6.63, 3.13, 20.7], [-8.84, 1.56, 20.7], [-6.63, 0.0, 20.7], [-8.83, 6.24, 22.91], [-6.62, 4.68, 22.92], [-8.84, 3.11, 22.92], [-6.62, 3.14, 25.14], [0.0, 1.52, 25.1], [-6.63, 0.0, 25.17], [-0.08, 6.16, 27.34], [-6.55, 4.79, 27.46], [-8.78, 3.04, 27.29], [-1.76, 3.13, 40.46], [-1.76, 6.25, 40.45], [-0.28, 5.2, 37.75], [-3.23, 4.17, 37.82], [-1.75, 3.13, 35.11], [-1.75, 6.25, 35.11], [-0.27, 5.31, 32.43], [-3.11, 4.15, 32.49], [-1.76, 3.08, 29.72], [-1.94, 6.14, 29.79], [-4.71, 5.21, 40.46], [-4.71, 2.09, 40.45], [-3.22, 1.04, 37.75], [-6.18, 6.25, 37.82], [-4.69, 5.21, 35.11], [-4.69, 2.08, 35.11], [-3.2, 1.02, 32.54], [-6.2, 6.23, 32.55], [-4.81, 4.85, 30.05], [-4.48, 1.75, 30.02], [-7.66, 1.04, 40.46], [-7.65, 4.17, 40.45], [-6.17, 3.12, 37.75], [-0.28, 2.09, 37.82], [-7.64, 1.04, 35.11], [-7.64, 4.17, 35.11], [-6.19, 3.13, 32.59], [-0.29, 2.17, 32.52], [-7.4, 1.49, 29.85], [-7.75, 4.65, 29.92]], "largest_force_eV_per_A": 0.044}, "run_times": ["structure search with the learned potential PET-MAD and D3 (90 atoms): 116 s on 16 vCPUs (AMD EPYC).", "r²SCAN+rVV10 potentials and edges of a bulk crystal in our DFT code (3 atoms): 5 s on 16 vCPUs (AMD EPYC).", "HSE06 band edges of a bulk crystal in our DFT code (3 atoms): 26 s on 16 vCPUs (AMD EPYC).", "r²SCAN+rVV10 relaxation of a slab in our DFT code, 3 runs (30 to 90 atoms): 51 to 391 s each on 16 vCPUs (AMD EPYC).", "r²SCAN+rVV10 single point of a slab in our DFT code, 3 runs (30 to 90 atoms): 80 to 601 s each on 16 vCPUs (AMD EPYC)."]}